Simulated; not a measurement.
{"formula": "Fr2B2S5", "space_group": "Cmcm", "property": "relaxed structure and formation energy", "method": {"name": "r²SCAN+rVV10", "program": "dft", "known_error": "On compounds with a large volume per atom in our tests, it missed measured formation enthalpies by 0.06 eV per atom and volumes by 1.7% on average."}, "notes": ["The values with spin–orbit coupling rest on a further run, with no atom moved. All the others leave it out.", "The hull is built from a list of measured and predicted phases of these elements, in the same method. Most of those were relaxed by a learned potential and then loosely by DFT, which in a few left the potential's cell as it was.", "A label such as S1 counts that element's sites, in the structure's order.", "Our list of phases has no other structure of this formula, so none was compared.", "Nearly all the compounds of Fr from which the hull is built are copies of like elements' compounds, so a missing competing phase is likelier than usual.", "Francium has no stable isotope, so this crystal is radioactive.", "The gap in r²SCAN+rVV10 is typically 20 to 30% too narrow, by our tests."], "values": {"formation_energy_eV_per_atom": -0.894, "energy_above_hull_meV_per_atom": 30, "band_gap_eV": 2.74, "gap_is_direct": true, "least_direct_gap_eV": 2.74, "density_g_per_cm3": 3.75, "volume_Å3_per_atom": 30.92, "magnetic_order": "none", "formation_energy_with_spin_orbit_eV_per_atom": -0.895, "band_gap_with_spin_orbit_eV": 2.73, "least_direct_gap_with_spin_orbit_eV": 2.73, "dimensions_of_bonding": 3, "is_polar": false, "nearest_neighbours_Å": {"B–S": 1.75, "Fr–S": 3.54}, "neighbours": {"Fr": "8 S at 3.54 to 3.88 Å", "B": "3 S (1 at 1.75, 1 at 1.83 and 1 at 1.84 Å)", "S1": "2 B at 1.84 Å (105° apart) and 4 Fr at 3.88 Å", "S2": "1 B at 1.83 Å, 1 S at 2.10 Å (B–S–S 103°) and 2 Fr at 3.79 Å", "S3": "1 B at 1.75 Å and 4 Fr (2 at 3.54 and 2 at 3.57 Å)"}, "shortest_distances_of_other_pairs_Å": {"Fr–B": 4.01}, "lowest_mixture_of_other_formulas": [{"formula": "FrBS3", "space_group": "P2_1/c", "share_of_atoms": 0.556, "formation_energy_eV_per_atom": -0.866, "structure_is_by_analogy": true}, {"formula": "FrBS2", "space_group": "R-3c", "share_of_atoms": 0.444, "formation_energy_eV_per_atom": -0.998, "structure_is_by_analogy": true}], "energy_above_that_mixture_meV_per_atom": 30}, "structure": {"cell": {"a": 15.764, "b": 7.622, "c": 9.265}, "sites": [["Fr", "8e", 0.1501, 0, 0], ["B", "8g", 0.0927, 0.4123, 0.25], ["S", "4c", 0, 0.2646, 0.25], ["S", "8g", 0.0665, 0.6468, 0.25], ["S", "8g", 0.1982, 0.342, 0.25]], "relaxed_in": "r²SCAN+rVV10", "before_relaxation": {"source": "a guess, made by putting other elements into another crystal's structure, with its cell estimated from like compounds, by learned potentials and a fit to DFT's volumes", "space_group": "Cmcm", "cell": {"a": 16.561, "b": 7.556, "c": 8.894}, "sites": [["Fr", "8e", 0.1541, 0, 0], ["B", "8g", 0.089, 0.4273, 0.25], ["S", "4c", 0, 0.2763, 0.25], ["S", "8g", 0.064, 0.6663, 0.25], ["S", "8g", 0.1911, 0.357, 0.25]]}}, "notes_on_the_results": {"notes": ["DFT reaches this structure both by itself and after a learned potential has taken the relaxation's first steps. No distortion of lower symmetry was looked for, except any that an order of spins or orbitals brings, so the crystal may be unstable against one.", "Through its 3 S, B shares a corner with 1 B (B–S–B 105°). That count leaves out Fr.", "The formation energy is relative to bcc Fr (a calculated form, as the solid has never been made), α-rhombohedral B and orthorhombic S₈.", "The relaxed crystal is itself among the listed phases, one built by analogy with a form of Li₂B₂S₅.", "No moments survive from a start with parallel spins.", "The band gap is direct, at the zone-boundary point k = (1, 0, 0). Here k is in the reciprocal axes of the conventional cell."]}, "run_times": {"relaxation_and_ground_state": ["The learned potential PET-MAD, first guess at the structure, which DFT may not use (18 atoms): 12 s on 4 vCPUs (AMD EPYC).", "r²SCAN+rVV10 single point, 3 runs (18 atoms): from 21 s (80 k-points) to 54 s (3×3×3 k-mesh, spin-polarised) on 16 vCPUs (Intel Xeon), summing to 1.8 min.", "r²SCAN+rVV10 single point (18 atoms, 3×3×3 k-mesh): 49 s on 4 vCPUs (Intel Xeon).", "r²SCAN+rVV10 relaxation, 2 runs (18 atoms, 3×3×3 k-mesh): 72 s (6 steps) and 3.5 min (10 steps) on 16 vCPUs (Intel Xeon).", "r²SCAN+rVV10 single point with band energies (18 atoms, 3×3×3 k-mesh, bands at 49 k-points): 29 s on 16 vCPUs (Intel Xeon).", "r²SCAN+rVV10 single point with band energies (18 atoms, 3×3×3 k-mesh, bands at 4 k-points): 55 s on 4 vCPUs (Intel Xeon).", "r²SCAN+rVV10+SOC single point with band energies (18 atoms, 3×3×3 k-mesh, bands at 10 k-points): 2.0 min on 16 vCPUs (Intel Xeon).", "Together these used 2.5 vCPU-hours."]}}